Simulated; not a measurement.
{"series": "Ordered monolayers: R = ethyl; bare α-Al₂O₃(0001); 3.41 molecules per nm²", "what_changes": "the head", "about": "These values are gathered from the members' own records, and the series may have further members that aren't given here. A pair of members is compared in the methods that have both. The methods disagree on it if two put it in opposite orders, each by more than any stated margin, and it's otherwise too close to tell if one is within that margin. Signs are counted likewise. A percentage is null where the mean size is within the margin. Agreement between methods doesn't show that they're right.", "quantities": [{"quantity": "the energy of the equation, per molecule, in eV", "methods_and_checks": ["Plane-wave PAW DFT in VASP 6.6.1, at 0 K with no vibrations. rev-vdW-DF2 relaxed the structures, and r²SCAN+rVV10, optB88-vdW and BEEF-vdW are single points on those. These calculations missed our marks against measured monolayers, as their changes of work function are off by 69 to 87%, mostly too negative, and their energies are unchecked. A second, harder search of 55 random layers found a packing over 0.1 eV lower for 3 of them, by up to 0.3 eV (16%). It moved their changes of work function, which depend strongly on the packing, by about 0.14 eV (12%) on average, and by up to 1.6 eV."], "members": [{"member": "R–COOH → RCOO* + H*", "rev-vdW-DF2": -2.44, "r²SCAN+rVV10": -2.52, "optB88-vdW": -2.63, "BEEF-vdW": -2.29}, {"member": "R–PO(OH)₂ → RPO₃H* + H*", "note": "Protons moved as it relaxed. In each cell the molecules have given 3 to the face, where by the equation they give 2. The values are of the relaxed structure. Protons have made water of 1 of the face's own O in each cell, which stays in the layer. One of the face's Al has moved by 2.0 Å under the layer, and the values include that change of the face.", "rev-vdW-DF2": -3.77, "r²SCAN+rVV10": -3.98, "optB88-vdW": -3.99, "BEEF-vdW": -3.39}, {"member": "R–SH → RS* + H*", "rev-vdW-DF2": -1.56, "r²SCAN+rVV10": -1.66, "optB88-vdW": -1.69, "BEEF-vdW": -1.36}], "agreement": {"margin": 0.1, "all methods": {"on_each_member's_sign": {"agree": 3, "disagree": 0}, "on_each_pair's_order": {"agree": 3, "disagree": 0}}, "r²SCAN+rVV10 against rev-vdW-DF2": {"on_each_member's_sign": {"agree": 3, "disagree": 0}, "on_each_pair's_order": {"agree": 3, "disagree": 0}, "mean_difference": -0.13, "mean_absolute_difference_as_percent_of_the_mean_size": 5.0, "mean_absolute_difference_in_changes_between_members_as_percent_of_their_mean_size": 5.9}, "optB88-vdW against rev-vdW-DF2": {"on_each_member's_sign": {"agree": 3, "disagree": 0}, "on_each_pair's_order": {"agree": 3, "disagree": 0}, "mean_difference": -0.18, "mean_absolute_difference_as_percent_of_the_mean_size": 6.9, "mean_absolute_difference_in_changes_between_members_as_percent_of_their_mean_size": 4.1}, "BEEF-vdW against rev-vdW-DF2": {"on_each_member's_sign": {"agree": 3, "disagree": 0}, "on_each_pair's_order": {"agree": 3, "disagree": 0}, "mean_difference": 0.243, "mean_absolute_difference_as_percent_of_the_mean_size": 9.4, "mean_absolute_difference_in_changes_between_members_as_percent_of_their_mean_size": 10.4}}}, {"quantity": "the change of work function, in eV", "methods_and_checks": ["Plane-wave PAW DFT in VASP 6.6.1, at 0 K with no vibrations. rev-vdW-DF2 relaxed the structures, and r²SCAN+rVV10, optB88-vdW and BEEF-vdW are single points on those. These calculations missed our marks against measured monolayers, as their changes of work function are off by 69 to 87%, mostly too negative, and their energies are unchecked. A second, harder search of 55 random layers found a packing over 0.1 eV lower for 3 of them, by up to 0.3 eV (16%). It moved their changes of work function, which depend strongly on the packing, by about 0.14 eV (12%) on average, and by up to 1.6 eV."], "members": [{"member": "R–COOH → RCOO* + H*", "rev-vdW-DF2": -0.99, "r²SCAN+rVV10": -0.97, "optB88-vdW": -0.99, "BEEF-vdW": -0.92}, {"member": "R–PO(OH)₂ → RPO₃H* + H*", "note": "Protons moved as it relaxed. In each cell the molecules have given 3 to the face, where by the equation they give 2. The values are of the relaxed structure. Protons have made water of 1 of the face's own O in each cell, which stays in the layer. One of the face's Al has moved by 2.0 Å under the layer, and the values include that change of the face.", "rev-vdW-DF2": -0.82, "r²SCAN+rVV10": -0.75, "optB88-vdW": -0.82, "BEEF-vdW": -0.73}, {"member": "R–SH → RS* + H*", "rev-vdW-DF2": 1.1, "r²SCAN+rVV10": 1.25, "optB88-vdW": 1.12, "BEEF-vdW": 1.21}], "agreement": {"margin": 0.3, "all methods": {"on_each_member's_sign": {"agree": 3, "disagree": 0}, "on_each_pair's_order": {"agree": 2, "disagree": 0, "too_close_to_tell": 1}}, "r²SCAN+rVV10 against rev-vdW-DF2": {"on_each_member's_sign": {"agree": 3, "disagree": 0}, "on_each_pair's_order": {"agree": 2, "disagree": 0, "too_close_to_tell": 1}, "mean_difference": 0.08, "mean_absolute_difference_as_percent_of_the_mean_size": 8.2, "mean_absolute_difference_in_changes_between_members_as_percent_of_their_mean_size": 6.2}, "optB88-vdW against rev-vdW-DF2": {"on_each_member's_sign": {"agree": 3, "disagree": 0}, "on_each_pair's_order": {"agree": 2, "disagree": 0, "too_close_to_tell": 1}, "mean_difference": 0.00667, "mean_absolute_difference_as_percent_of_the_mean_size": 0.7, "mean_absolute_difference_in_changes_between_members_as_percent_of_their_mean_size": 1.0}, "BEEF-vdW against rev-vdW-DF2": {"on_each_member's_sign": {"agree": 3, "disagree": 0}, "on_each_pair's_order": {"agree": 2, "disagree": 0, "too_close_to_tell": 1}, "mean_difference": 0.09, "mean_absolute_difference_as_percent_of_the_mean_size": 9.3, "mean_absolute_difference_in_changes_between_members_as_percent_of_their_mean_size": 1.9}}}]}